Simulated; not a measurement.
{"subject": "Segregation of C to the Σ13 (320)[001] symmetric tilt boundary of Cu (fcc)", "series": ["Guests at the Σ13 (320)[001] symmetric tilt boundary of Cu (fcc), in which the guest changes", "C at the grain boundaries of Cu (fcc), in which the boundary changes", "C at the Σ13 (320)[001] symmetric tilt boundary of fcc metals, in which the host changes"], "method": "Plane-wave PAW r²SCAN, at a cutoff of 450 eV, with no spin–orbit coupling, zero-point energy or entropy. The periodic cell has 150 sites and one guest for every 0.69 nm² of the boundary, 8.4 Å from its images. Its size is fixed, and its second boundary, whose atoms are held, is 12.6 Å away. The learned potential PET-MAD proposed forms at the boundary from 58 starts. r²SCAN relaxed 6 of those forms, mostly the likeliest to be lowest. The perfect crystal, in a cell of 108 sites, was searched likewise. The starts had the guest both on sites and in holes, and an atom that it replaces goes to the perfect crystal. A guest beside a vacancy wasn't tried, and a large one may lie lower there. Relaxations ran to 0.015 eV/Å, looser than the program's default, on 6 k-points with a Gaussian smearing of 0.25 eV. Each energy is a single point on 35 k-points, at a smearing of 0.15 eV, with a search for lower electronic states, extrapolated to no smearing. In those the program solves a few k-points and interpolates to the rest, which isn't its default, and the search's trials take a coarser mesh. The other cells' meshes are about as dense. The other methods are such single points on r²SCAN's lowest structures, scaled to their own volume of Cu: PBEsol (390 eV, lengths × 0.9964) and RPBE (390 eV, lengths × 1.0269). Neighbours are an element's atoms up to 1.25 times as far as its nearest. A segregation energy is a form's energy less that of the guest's lowest form in the perfect crystal, so a negative one means that the boundary binds it. Whether the guest would dissolve or precipitate isn't tested.", "known_errors": "In our tests on 14 cases in metals, twice the area moved the lowest segregation energy by 0.04 eV on average (6% of the mean size, and at most 0.20 eV), and the change in the work of separation by 0.05 eV on average (5% of the mean size, and at most 0.39 eV). Harder searches on other potentials found a form over 0.05 eV lower, in the bulk or at the boundary, in none of 40 random cases, and on the faces in 1 of 40.", "lab_check": "This sort missed its lab check, of segregation energies in metals. Differences between guests' enthalpies in one metal were off by 0.43 eV, or 139% of their measured size. The median of three of our higher-energy boundaries stood for a polycrystal. Ours is the lowest site's energy at 0 K, while a measurement is made hot, and averages over many sites.", "clean_boundary": {"method": "r²SCAN", "crystal": "fcc", "sigma": 13, "disorientation_deg": 22.62, "energy_J_m2": 0.842, "excess_volume_A": 0.23, "work_of_separation_J_m2": 3.01, "roomiest_hole_radius_A": 1.97, "roomiest_hole_radius_in_the_bulk_A": 1.79, "repeat_in_coincidence_cells": 1, "found_by": "A search of 3,648 trials on interatomic potentials, ranked by the learned PET-MAD, varied the grains' slide, the boundary's number of atoms and its repeat, at the crystal's composition. r²SCAN relaxed the lowest candidates, and this is the lowest of those that ended soundly, or the simplest that ties with it. Another form lies within 3% of its energy."}, "in_the_perfect_crystal": [{"form": "interstitial", "r²SCAN": {"nearest_site_of_the_clean_cell_A": 1.79, "guest_to_neighbours_A": {"Cu": [1.9, 1.9, 1.91, 1.91, 1.91, 1.91]}, "guest_Voronoi_volume_A3": 6.9, "largest_move_of_the_host_A": 0.12, "guest_Bader_charge_e": -1.01}}, {"form": "off its site, with one Cu site left empty 1.6 Å away", "r²SCAN": {"site_without_the_guest": {"neighbours": "12 Cu at a mean 2.53 Å", "Voronoi_volume_A3": 11.4}, "guest_off_that_site_A": 1.55, "guest_to_neighbours_A": {"Cu": [1.89, 1.89, 1.89, 1.89, 2.04]}, "guest_Voronoi_volume_A3": 9.7, "largest_move_of_the_host_A": 0.09, "guest_Bader_charge_e": -0.89, "above_the_lowest_eV": 1.0}}], "at_the_boundary": [{"form": "interstitial, on the plane", "such_places_per_nm2": 4.34, "r²SCAN": {"nearest_site_of_the_clean_cell_A": 1.79, "guest_to_neighbours_A": {"Cu": [1.95, 1.95, 1.98, 1.98, 1.98, 1.99]}, "guest_Voronoi_volume_A3": 8.0, "largest_move_of_the_host_A": 0.17, "guest_Bader_charge_e": -0.98, "segregation_energy_eV": -0.7}}, {"form": "interstitial, on the plane", "such_places_per_nm2": 4.34, "r²SCAN": {"nearest_site_of_the_clean_cell_A": 1.91, "guest_to_neighbours_A": {"Cu": [2.02, 2.02, 2.07, 2.14, 2.14, 2.15, 2.16]}, "guest_Voronoi_volume_A3": 8.3, "largest_move_of_the_host_A": 0.16, "guest_Bader_charge_e": -0.99, "segregation_energy_eV": -0.69}}, {"form": "in place of Cu, 1.1 Å from the plane (the tightest site)", "such_places_per_nm2": 8.68, "r²SCAN": {"site_without_the_guest": {"neighbours": "10 Cu at a mean 2.46 Å", "Voronoi_volume_A3": 11.3}, "guest_off_that_site_A": 0.43, "guest_to_neighbours_A": {"Cu": [2.08, 2.11, 2.12, 2.18, 2.18, 2.2, 2.2, 2.32, 2.36]}, "guest_Voronoi_volume_A3": 8.3, "largest_move_of_the_host_A": 0.63, "guest_Bader_charge_e": -1.03, "segregation_energy_eV": -0.57}}, {"form": "interstitial, 1.6 Å from the plane", "such_places_per_nm2": 8.68, "r²SCAN": {"nearest_site_of_the_clean_cell_A": 1.69, "guest_to_neighbours_A": {"Cu": [1.9, 1.9, 1.91, 1.91, 1.93, 2.16]}, "guest_Voronoi_volume_A3": 7.5, "largest_move_of_the_host_A": 0.21, "guest_Bader_charge_e": -1.0, "segregation_energy_eV": -0.39}}, {"form": "interstitial, 1.2 Å from the plane", "such_places_per_nm2": 8.68, "r²SCAN": {"nearest_site_of_the_clean_cell_A": 1.75, "guest_to_neighbours_A": {"Cu": [1.91, 1.92, 1.92, 1.93, 1.94, 2.03]}, "guest_Voronoi_volume_A3": 7.4, "largest_move_of_the_host_A": 0.17, "guest_Bader_charge_e": -1.0, "segregation_energy_eV": -0.3}}, {"form": "interstitial, 2.6 Å from the plane", "such_places_per_nm2": 8.68, "r²SCAN": {"nearest_site_of_the_clean_cell_A": 1.06, "guest_to_neighbours_A": {"Cu": [1.97, 2.0, 2.03, 2.06, 2.19, 2.24, 2.27]}, "guest_Voronoi_volume_A3": 8.3, "largest_move_of_the_host_A": 1.01, "guest_Bader_charge_e": -0.97, "segregation_energy_eV": -0.23}}], "lowest_form": {"segregation_energy_eV": {"r²SCAN": -0.7, "PBEsol": -0.71, "RPBE": -0.5}, "agreement": "The methods agree on the sign. In r²SCAN, PBEsol and RPBE the boundary binds the guest. They span 0.21 eV, or 30% of the largest."}, "cohesion": {"method": "The cell is parted at the weakest cut that was found for the clean boundary (others may be as weak) by 13 Å of vacuum, with a dipole correction, and relaxed. The change in the work of separation is the guest's energy on the faces less that in its lowest form at the boundary (Rice and Wang's measure), so a positive one strengthens it and a negative one embrittles it. This is ideal brittle parting, with no plasticity, and it matters only as far as the guest gathers there. r²SCAN relaxed 6 of the potential's forms on the faces.", "lab_check": "This sort passed its lab check, of the sign of a guest's effect on cohesion in metals. Most of those measurements are loose, and the size of the change is unchecked.", "with_the_guest_in_its_lowest_form_on_or_just_under_either_face": {"form": "added, 0.4 Å beneath the outermost plane of a face, though open to the vacuum", "r²SCAN": {"guest_to_neighbours_A": {"Cu": [1.89, 1.9, 1.9, 1.92, 2.31]}, "largest_move_of_the_host_A": 0.11, "guest_Bader_charge_e": -0.91, "change_in_work_function_eV": 0.07, "segregation_energy_eV": -0.74}, "change_in_work_of_separation_eV_per_guest": {"r²SCAN": -0.04, "PBEsol": -0.01, "RPBE": -0.01}, "at_this_coverage": {"r²SCAN": {"J_m2": -0.01, "percent_of_the_clean_work": -0.3}}, "agreement": "In r²SCAN, PBEsol and RPBE the value is within 0.05 eV of zero."}, "with_the_guest_left_where_that_cut_finds_it": {"form": "added, 0.2 Å beneath the outermost plane of a face", "r²SCAN": {"guest_to_neighbours_A": {"Cu": [1.97, 2.01, 2.02, 2.08, 2.18, 2.19]}, "largest_move_of_the_host_A": 0.4, "guest_Bader_charge_e": -0.96, "change_in_work_function_eV": 0.11, "segregation_energy_eV": -0.71}, "change_in_work_of_separation_eV_per_guest": {"r²SCAN": -0.01, "PBEsol": 0.0, "RPBE": 0.08}, "at_this_coverage": {"r²SCAN": {"J_m2": 0.0, "percent_of_the_clean_work": -0.1}}, "agreement": "In RPBE it raises the work of this parting, which isn't the easiest. In r²SCAN and PBEsol the value is within 0.05 eV of zero. They span 0.09 eV, or 112% of the largest."}}, "structure": {"about": "The lowest form at the boundary, relaxed in r²SCAN, in Å, from the guest outwards. The boundary is normal to z.", "cell": [[5.363, 6.446, 0.0], [-5.363, 6.446, 0.0], [0.0, 0.0, 25.242]], "atoms": "C 0.00 0.00 0.00; Cu 1.94 -0.07 0.00; Cu -1.94 -0.07 0.00; Cu 0.00 -0.98 1.72; Cu 0.00 -0.98 -1.72; Cu 0.00 1.49 -1.31; Cu 0.00 1.49 1.31; Cu -1.80 2.66 0.00; Cu 1.80 2.66 0.00; Cu 1.81 -2.48 1.14; Cu -1.81 -2.48 1.14; Cu 1.81 -2.48 -1.14; Cu -1.81 -2.48 -1.14; Cu -1.81 0.47 2.76; Cu 1.81 0.47 -2.76; Cu -1.81 0.47 -2.76; Cu 1.81 0.47 2.76; Cu 0.00 -3.79 0.00; Cu -3.60 1.46 -1.28; Cu -3.60 1.46 1.28; Cu 3.60 1.46 -1.28; Cu 3.60 1.46 1.28; Cu -3.60 -0.96 1.77; Cu -3.60 -0.96 -1.77; Cu 3.60 -0.97 1.77; Cu 3.60 -0.97 -1.77; Cu 0.00 3.98 -1.14; Cu 0.00 3.98 1.14; Cu -1.78 2.96 -2.47; Cu -1.78 2.96 2.47; Cu 1.79 2.96 2.47; Cu 1.78 2.96 -2.47; Cu 0.00 -3.48 2.46; Cu 0.00 -3.48 -2.46; Cu 0.00 1.96 3.84; Cu 0.00 1.96 -3.84; Cu 0.00 -0.49 4.29; Cu 0.00 -0.49 -4.29; Cu -1.79 -1.96 3.45; Cu 1.79 -1.96 3.45; Cu -1.79 -1.96 -3.45; Cu 1.79 -1.96 -3.45; Cu -3.58 1.96 -3.83; Cu -3.58 1.96 3.83; Cu 3.58 1.96 3.83; Cu 3.58 1.96 -3.83; Cu -3.58 -0.50 4.30; Cu -3.58 -0.50 -4.30; Cu 3.58 -0.50 4.30; Cu 3.58 -0.49 -4.30; Cu 0.00 4.48 3.45; Cu 0.00 4.48 -3.45; Cu -1.79 0.98 5.28; Cu 1.79 0.98 5.28; Cu -1.79 0.98 -5.28; Cu 1.79 0.98 -5.28; Cu 0.00 -2.97 -4.90; Cu 0.00 -2.97 4.90; Cu -1.79 3.47 4.90; Cu -1.79 3.47 -4.90; Cu 1.79 3.47 4.90; Cu 1.79 3.47 -4.90; Cu 1.79 -1.48 5.87; Cu -1.79 -1.48 5.87; Cu 1.79 -1.48 -5.87; Cu -1.79 -1.48 -5.87; Cu 0.00 6.40 0.00; Cu 0.00 -5.98 -2.76; Cu 0.00 -5.98 2.75; Cu 0.00 0.00 6.77; Cu 0.00 0.00 -6.77; Cu 0.00 2.48 6.32; Cu 0.00 2.48 -6.32; Cu 0.00 -5.46 -5.28; Cu 0.00 -5.46 5.28; Cu -3.58 0.00 6.77; Cu 3.58 0.00 6.77; Cu 3.58 0.00 -6.77; Cu -3.58 0.00 -6.77; Cu -1.78 -3.96 6.32; Cu 1.79 -3.96 6.32; Cu -1.79 -3.96 -6.32; Cu 1.79 -3.96 -6.32; Cu 0.00 4.97 5.87; Cu 0.00 4.97 -5.87; Cu 0.00 -2.46 7.37; Cu 0.00 -2.46 -7.37; Cu 1.79 1.49 7.74; Cu -1.79 1.49 7.74; Cu -1.79 1.49 -7.74; Cu 1.79 1.49 -7.74; Cu -1.79 3.99 7.37; Cu 1.79 3.99 7.37; Cu -1.79 3.99 -7.37; Cu 1.79 3.99 -7.37; Cu 1.79 -0.99 8.34; Cu -1.79 -0.99 8.34; Cu 1.79 -0.99 -8.35; Cu -1.79 -0.99 -8.35; Cu 0.00 0.48 9.18; Cu 0.00 -4.96 7.75; Cu 0.00 -4.96 -7.75; Cu 0.00 0.48 -9.19; Cu 0.00 3.01 8.81; Cu 0.00 3.01 -8.81; Cu -1.79 -3.44 8.81; Cu 1.79 -3.44 8.81; Cu 1.79 -3.44 -8.81; Cu -1.79 -3.44 -8.81; Cu -3.57 0.48 9.19; Cu 3.58 0.48 9.19; Cu -3.57 0.48 -9.19; Cu 3.58 0.48 -9.19; Cu 0.00 5.45 8.35; Cu 0.00 5.45 -8.35; Cu 0.00 -1.94 9.91; Cu 0.00 -1.94 -9.91; Cu 1.79 2.00 10.17; Cu -1.79 2.00 10.17; Cu -1.79 2.00 -10.17; Cu 1.79 2.00 -10.17; Cu 3.58 -1.94 9.91; Cu -3.57 -1.94 9.91; Cu -3.58 -1.94 -9.91; Cu 3.58 -1.95 -9.91; Cu -1.79 -0.52 10.88; Cu 1.79 -0.52 10.88; Cu -1.79 -0.52 -10.89; Cu 1.79 -0.52 -10.89; Cu 0.00 -4.44 10.17; Cu 0.00 -4.44 -10.18; Cu 0.00 0.98 11.49; Cu 0.00 0.98 -11.49; Cu -1.79 -2.94 11.35; Cu 1.79 -2.94 11.35; Cu -1.79 -2.94 -11.35; Cu 1.79 -2.94 -11.35; Cu 0.00 3.51 11.35; Cu 0.00 3.51 -11.35; Cu -3.57 0.98 11.49; Cu 3.58 0.98 11.49; Cu -3.57 0.98 -11.49; Cu 3.58 0.98 -11.49; Cu 0.00 5.93 10.88; Cu 0.00 5.93 -10.89; Cu 0.00 -1.45 12.62; Cu -1.79 2.32 12.62; Cu 1.79 2.33 12.62; Cu -3.57 -1.45 12.62; Cu 3.58 -1.45 12.62; Cu 0.00 -4.12 12.62"}, "run_times": ["relaxations with the learned potential PET-MAD, which propose the guest's sites, 4 runs (108 to 150 atoms): 87 to 298 s each on 16 vCPUs (Intel Xeon).", "r²SCAN relaxation, 3 runs (108 to 109 atoms): 95 to 179 s each on 8 vCPUs (AMD EPYC).", "r²SCAN single point, with a search for lower electronic states, in the DFT code, 9 runs (108 to 151 atoms): 354 to 2,305 s each on 16 vCPUs (AMD EPYC, Intel Xeon).", "r²SCAN single point, with a search for lower electronic states, in the DFT code, 3 runs (109 to 151 atoms): 40 to 63 s each on one H100.", "r²SCAN single point, with a search for lower electronic states, in the DFT code (108 atoms): 35 s on one H200.", "PBEsol stresses of the perfect crystal, for its lattice, in the DFT code (1 atoms): 4 s on 16 vCPUs (AMD EPYC).", "PBEsol single point, with a search for lower electronic states, in the DFT code, 2 runs (108 to 109 atoms): 428 to 594 s each on 8 vCPUs (AMD EPYC).", "RPBE stresses of the perfect crystal, for its lattice, in the DFT code (1 atoms): 5 s on 16 vCPUs (AMD EPYC).", "RPBE single point, with a search for lower electronic states, in the DFT code, 2 runs (108 to 109 atoms): 426 to 596 s each on 8 vCPUs (AMD EPYC).", "r²SCAN relaxation, 17 runs (150 to 151 atoms): 242 to 916 s each on 16 vCPUs (AMD EPYC, AMD EPYC 9755, Intel Xeon, Intel Xeon 6975P-C, Intel Xeon Platinum 8488C).", "PBEsol single point, with a search for lower electronic states, in the DFT code (151 atoms): 1,121 s on 16 vCPUs (Intel Xeon).", "PBEsol single point, with a search for lower electronic states, in the DFT code, 2 runs (150 atoms): 26 to 28 s each on one H200.", "RPBE single point, with a search for lower electronic states, in the DFT code (151 atoms): 600 s on 16 vCPUs (Intel Xeon).", "RPBE single point, with a search for lower electronic states, in the DFT code, 2 runs (150 atoms): 22 to 30 s each on one H200.", "r²SCAN relaxation (150 atoms): 16 s on one H200.", "r²SCAN relaxation, 4 runs (149 to 150 atoms): 12 to 28 s each on one H100.", "PBEsol single point, with a search for lower electronic states, in the DFT code, 2 runs (151 atoms): 30 to 35 s each on one H100.", "RPBE single point, with a search for lower electronic states, in the DFT code, 2 runs (151 atoms): 32 to 33 s each on one H100."]}